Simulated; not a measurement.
{"series": "Adsorption of compounds of S on fluorinated monoclinic HfO₂(-111), with 18.3 F per nm²", "what_changes": "the ligands", "about": "These values are gathered from the members' own records, and the series may have further members that aren't given here. A pair of members is compared in the methods that have both. The methods disagree on it if two put it in opposite orders, each by more than any stated margin, and it's otherwise too close to tell if one is within that margin. Signs are counted likewise. A percentage is null where the mean size is within the margin. Agreement between methods doesn't show that they're right.", "quantities": [{"quantity": "adsorption energy, in eV", "methods_and_checks": ["Plane-wave PAW DFT, with one adsorbate in a periodic slab's cell. A learned potential proposed the poses, r²SCAN+rVV10 relaxed the best, and the other functionals took its lowest structure, which they relaxed again on metals and left as it was elsewhere, so another form may be lower in them. Each value is for the lowest structure found in which the adsorbate stays whole, counted from the clean slab and the free adsorbate, and is negative for binding. A member that reacted in every start, or in effect in its lowest structure, is missing. Reactions weren't searched for and no barrier was calculated, so a member with no remark on a lower product may be only metastable too. Members can also differ in their cell, as each one's coverage shows, and unlike surfaces in their slab's thickness and in how fully they're ended."], "members": [{"member": "SOCl2", "note": "0.8 per nm²; O bonded to the surface's Hf at 2.33 Å, with 1 Hf–F bond of the slab opened; counted from a metastable form of the clean slab; its class is unchecked against measurements", "r²SCAN+rVV10": -0.78, "rev-vdW-DF2": -0.55, "RPBE-D3": -0.3, "HSE06-D3": -0.89, "ωB97M-V": -0.88}, {"member": "SF4", "note": "0.8 per nm²; F bonded to the surface's Hf at 2.08 Å, with 1 S–F bond much stretched, with 1 Hf–F bond of the slab opened; counted from a metastable form of the clean slab; the search also met a lower product of a reaction, at -1.06 eV in r²SCAN+rVV10; its class is unchecked against measurements; its own record has a doubt", "r²SCAN+rVV10": -1.01, "rev-vdW-DF2": -0.73, "RPBE-D3": -0.39, "HSE06-D3": -0.88, "ωB97M-V": -1.01}, {"member": "SF6", "note": "0.8 per nm²; no bond to the surface; counted from a metastable form of the clean slab; its class is unchecked against measurements", "r²SCAN+rVV10": -0.36, "rev-vdW-DF2": -0.2, "RPBE-D3": -0.14, "HSE06-D3": -0.29, "ωB97M-V": -0.34}], "agreement": {"margin": 0.05, "all methods": {"on_each_member's_sign": {"agree": 3, "disagree": 0}, "on_each_pair's_order": {"agree": 2, "disagree": 0, "too_close_to_tell": 1}}, "rev-vdW-DF2 against r²SCAN+rVV10": {"on_each_member's_sign": {"agree": 3, "disagree": 0}, "on_each_pair's_order": {"agree": 3, "disagree": 0}, "mean_difference": 0.223, "mean_absolute_difference_as_percent_of_the_mean_size": 31.2, "mean_absolute_difference_in_changes_between_members_as_percent_of_their_mean_size": 18.5}, "RPBE-D3 against r²SCAN+rVV10": {"on_each_member's_sign": {"agree": 3, "disagree": 0}, "on_each_pair's_order": {"agree": 3, "disagree": 0}, "mean_difference": 0.44, "mean_absolute_difference_as_percent_of_the_mean_size": 61.4, "mean_absolute_difference_in_changes_between_members_as_percent_of_their_mean_size": 61.5}, "HSE06-D3 against r²SCAN+rVV10": {"on_each_member's_sign": {"agree": 3, "disagree": 0}, "on_each_pair's_order": {"agree": 2, "disagree": 0, "too_close_to_tell": 1}, "mean_difference": 0.03, "mean_absolute_difference_as_percent_of_the_mean_size": 14.4, "mean_absolute_difference_in_changes_between_members_as_percent_of_their_mean_size": 36.9}, "ωB97M-V against r²SCAN+rVV10": {"on_each_member's_sign": {"agree": 3, "disagree": 0}, "on_each_pair's_order": {"agree": 3, "disagree": 0}, "mean_difference": -0.0267, "mean_absolute_difference_as_percent_of_the_mean_size": 5.6, "mean_absolute_difference_in_changes_between_members_as_percent_of_their_mean_size": 18.5}}}]}